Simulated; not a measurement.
{"property": "local vibrational modes of a defect", "host": "β-Si₃N₄", "formula": "Si3N4", "defect": "C on a site of Si paired with an interstitial H", "symbol": "C_Si–H_i", "charge": "-1", "space_group_of_the_host": "P6_3/m", "series": ["Local modes of an interstitial H paired with another defect, in β-Si₃N₄", "Local modes of C_Si–H_i in β-Si₃N₄, by charge", "Local modes of C_Si–H_i(-1) across hosts"], "method": "Every value is calculated by DFT, and not measured, in the plane-wave PAW program VASP 6.6.1, and is in the meta-GGA r²SCAN unless it's under another method's name. The cell has 84 sites, on the lattice of r²SCAN in our DFT code, with one mean-value k-point, a cutoff of 500 eV and the PAW files C_GW_new, H_GW, N_GW_new and Si. Its charge has a uniform background, and its forces no correction for that. Each run began with a rough one in PBEsol, from neutral atoms, whose mismatch in charge can set off a BRMIX warning there. The form and spin that it starts from were the lowest at this charge in HSE06, in a search of many sites, shapes and spins in our DFT code, on an earlier build, in which this charge is stable for some Fermi levels. That leaves out states whose carrier spreads into the host's bands. Such a search misses a lower form in about 4% of cases. r²SCAN relaxed that start, and moved each light atom (H#2 and C#1) by ±0.02 Å along three axes. The other force constants began as the perfect supercell's in r²SCAN, with guessed springs for new bonds. Those that a local mode needs were then calculated, by further moves along it, until at least 95% of it lay along calculated moves. That analysis is by our own code. To compare methods, the screened hybrid HSE06 and the GGAs PBEsol and RPBE were each set to relax the defect in that cell, and to move it there along the highest of those modes, up to three (only the highest of a degenerate set), allowing for a small change in their shape. All keep that one lattice. Each method's own would change its values. A stretch's anharmonic levels solve Schrödinger's equation on r²SCAN's curve along that mode alone. That leaves out its coupling to bends, rotation and the neighbours' own motion, which matters most for H between two atoms or in a strong hydrogen bond. There is no dispersion term, spin–orbit coupling, temperature or zero-point expansion of the lattice.", "lab_check": "For modes of H, r²SCAN passed a check against 43 measured lines, mostly stretches, in Si, Ge, III–V and II–VI compounds and oxides. Taking the anharmonic fundamental where one is given, it was 3.3% off on average and 12% at worst, and its changes between defects in one host were 15% off, with the right sign in all 61 that were over 3%. Ten of those stretches have only a harmonic value, which was 5% too high on average. With the same anharmonic shifts, HSE06 was about 4% off (mostly too high), PBEsol 6% (mostly too low) and RPBE 3%. For modes of heavier atoms, r²SCAN passed a check against 45 measured lines in semiconductors, with none in an oxide. It found no mode for one. Its harmonic values of the rest were 2.0% off on average and 9% at worst, and its changes between defects in one host were 8% off, with the right sign in 269 of the 270 that were over 3%. HSE06 was about 2% off, and PBEsol and RPBE 3 to 4% too low. Over both H and heavier atoms, 45 isotope shifts were 4.6% off. Most of the measured lines were read in abstracts, reviews and tables, and no mode in a gap of the host's bands was among them.", "known_error": "In 95 defects in oxides, nitrides and other crystals with wide gaps, a cell of about twice this size changed local modes by 0.5% on average and 2.6% at most, but for one that relaxed otherwise. A 2×2×2 k-mesh changed those of about 120 defects by 0.2% on average and 3% at most. Harder PAW files at 950 eV changed 115 defects' modes by 0.5% on average and 7% at most. Moving every atom changed three defects' by at most 0.2%. A mode near a band's edge can count as local in one cell and not in another, and one can be missed if it's weakly localised, above all in a gap, or if it lies mostly on a displaced neighbour. Under 1,000 cm⁻¹ HSE06's values, which come from its forces, are now and then rough. ", "definitions": "A local mode here lies outside the perfect crystal's phonon bands (over 1% above their top, or in a gap and 2.5% clear of them), and has at least 30% of its kinetic energy on the light atoms and their neighbours. The defect's other atoms may have modes of their own, which are given apart, and only where they were calculated and lie over 2% above the bands. The point group is that of the atoms within about 3 Å of the defect, to 0.05 Å. Modes that it makes degenerate are given as one, at their mean, since the cell's shape and its k-points can split them, and can lower the point group too. Wavenumbers are harmonic unless they're called anharmonic, and are for each element's commonest isotope. Whether a mode shows in infrared absorption or Raman scattering isn't calculated. A light atom's force constants and own wavenumbers are with every other atom held, along its three principal axes, and aren't lines of a spectrum. Its quartiles are those of the wavenumbers among which its kinetic energy along that axis is shared once all atoms move. Inside the host's bands these are rough, since they rest mostly on the perfect crystal's force constants, and are no sharp lines. A small v is a vacancy.", "notes": ["The calculated moves show that the defect has a further mode above the host's bands. It has no value here, as it lies mostly on other atoms, or wasn't calculated in full."], "structure_in_r²SCAN": {"shape": "One C lies between the sites, with 1 H at 1.09 Å and 3 N at 1.48 to 1.55 Å. One H lies between the sites, with 1 C at 1.09 Å and 4 N at 2.07 to 2.32 Å. A 4-fold site of Si is empty, 1.07 Å from the C and 2.16 Å from the H. Those two atoms are 1.09 Å apart.", "point_group": "Cs", "atoms_Å": {"C#1": "0.000 0.000 0.000", "H#2": "-0.058 -1.090 0.000", "N#3": "1.440 0.338 -0.002", "N#4": "-0.747 0.382 1.296", "N#5": "-0.749 0.381 -1.297", "Si#6": "2.353 -0.088 1.433", "Si#7": "2.349 -0.087 -1.444"}, "largest_force_left_eV/Å": 0.008}, "electrons_in_r²SCAN": {"net_spin_μB": 0, "least_gap_within_one_spin_at_the_k_point_eV": 3.88, "energies_of_other_net_spins_above_it_unrelaxed_eV": {"2 μB": 4.3}}, "top_of_the_host's_phonon_bands_in_r²SCAN": "1121 cm⁻¹, from the force constants of a perfect cell of 168 sites. Those lack the long-range field of the longest longitudinal optical waves, which may lie higher, or in a gap. Without that field a gap among the optical bands can also close, and a mode in it then isn't listed.", "local_modes": [{"r²SCAN_wavenumber_cm⁻¹": 3024, "degeneracy": 1, "lies": "170% above the host's phonon bands", "motion": "It mainly stretches C#1–H#2.", "shares_of_its_kinetic_energy": {"H#2": 0.92, "C#1": 0.08}, "moves_for_a_longest_of_1": {"C#1": "0.00 0.08 0.00", "H#2": "-0.08 -1.00 0.00"}, "changes_of_bonds_with_those_moves": {"C#1–H#2": 1.08}, "direction_of_H#2's_move": "90° from the c axis", "isotopes_in_r²SCAN": [{"change": "D in place of H at H#2", "wavenumber_cm⁻¹": 2224, "shift_cm⁻¹": -799.6, "ratio_of_H's_to_D's": 1.359}, {"change": "¹³C in place of ¹²C at C#1", "wavenumber_cm⁻¹": 3015, "shift_cm⁻¹": -8.9}], "anharmonic_in_r²SCAN": {"fundamental_cm⁻¹": 2882, "change_from_the_harmonic_%": -4.7, "first_overtone_cm⁻¹": 5623, "fundamental_with_D_cm⁻¹": 2148, "ratio_of_H's_to_D's": 1.342, "change_in_C#1–H#2_in_Å_and_energy_in_eV": ["-0.279 2.238", "-0.139 0.405", "0.000 0.000", "0.139 0.231", "0.279 0.715", "0.418 1.264"]}, "by_method_cm⁻¹": {"r²SCAN": 3024, "HSE06": 3060, "PBEsol": 2905, "RPBE": 2984, "r²SCAN with harder PAW files at 950 eV": 3028}, "methods'_range_as_%_of_their_mean": 5.2}, {"r²SCAN_wavenumber_cm⁻¹": 1440, "degeneracy": 1, "lies": "28% above the host's phonon bands", "motion": "H#2 moves across its bond to C#1: a bend, or wag.", "shares_of_its_kinetic_energy": {"H#2": 0.92, "C#1": 0.03, "N#3": 0.03}, "moves_for_a_longest_of_1": {"C#1": "-0.05 0.01 0.00", "H#2": "1.00 -0.07 0.00"}, "direction_of_H#2's_move": "90° from the c axis", "isotopes_in_r²SCAN": [{"change": "D in place of H at H#2", "no_value": "It then mixes with other modes, or no longer counts as local."}, {"change": "¹³C in place of ¹²C at C#1", "wavenumber_cm⁻¹": 1438, "shift_cm⁻¹": -1.8}, {"change": "¹⁵N in place of ¹⁴N at N#3", "wavenumber_cm⁻¹": 1439, "shift_cm⁻¹": -1.3}], "by_method_cm⁻¹": {"r²SCAN": 1440, "HSE06": 1441, "PBEsol": 1359, "RPBE": 1390, "r²SCAN with harder PAW files at 950 eV": 1435}, "methods'_range_as_%_of_their_mean": 5.8}, {"r²SCAN_wavenumber_cm⁻¹": 1400, "degeneracy": 1, "lies": "25% above the host's phonon bands", "motion": "H#2 moves across its bond to C#1: a bend, or wag.", "shares_of_its_kinetic_energy": {"H#2": 0.92, "N#5": 0.03, "N#4": 0.03, "C#1": 0.02}, "moves_for_a_longest_of_1": {"H#2": "0.00 0.00 -1.00"}, "direction_of_H#2's_move": "0° from the c axis", "isotopes_in_r²SCAN": [{"change": "D in place of H at H#2", "no_value": "It then mixes with other modes, or no longer counts as local."}, {"change": "¹³C in place of ¹²C at C#1", "wavenumber_cm⁻¹": 1399, "shift_cm⁻¹": -1.1}], "by_method_cm⁻¹": {"r²SCAN": 1400, "HSE06": 1422, "PBEsol": 1341, "RPBE": 1371, "r²SCAN with harder PAW files at 950 eV": 1407}, "methods'_range_as_%_of_their_mean": 5.9}, {"r²SCAN_wavenumber_cm⁻¹": 755, "degeneracy": 1, "lies": "in the gap between the host's phonon bands, from 735 to 854 cm⁻¹, but so near them that the longest longitudinal optical waves, which the cell lacks, may reach it", "shares_of_its_kinetic_energy": {"N#3": 0.22, "C#1": 0.16, "Si#7": 0.12, "Si#6": 0.11, "N#4": 0.05, "N#5": 0.05}, "moves_for_a_longest_of_1": {"C#1": "-0.56 -0.72 0.04", "H#2": "-0.31 -0.73 -0.07", "N#3": "-0.78 0.63 0.07", "N#4": "-0.48 -0.11 -0.03", "N#5": "-0.47 -0.08 -0.11", "Si#6": "0.33 -0.11 0.34", "Si#7": "0.36 -0.09 -0.38"}, "changes_of_bonds_with_those_moves": {"C#1–N#5": 0.24}, "isotopes_in_r²SCAN": [{"change": "¹³C in place of ¹²C at C#1", "no_value": "It then mixes with other modes, or no longer counts as local."}]}], "light_atoms_in_r²SCAN": [{"atom": "H#2", "neighbours_Å": {"C#1": 1.092}, "principal_axes": [{"axis": "-0.08 -1.00 0.00", "force_constant_eV/Å²": 31.4, "own_wavenumber_cm⁻¹": 2912, "quartiles_cm⁻¹": [3020, 3020, 3020]}, {"axis": "-1.00 0.08 0.01", "force_constant_eV/Å²": 7.17, "own_wavenumber_cm⁻¹": 1391, "quartiles_cm⁻¹": [1440, 1440, 1440]}, {"axis": "0.01 0.00 1.00", "force_constant_eV/Å²": 6.76, "own_wavenumber_cm⁻¹": 1351, "quartiles_cm⁻¹": [1400, 1400, 1400]}], "harmonic_zero_point_energy_saved_by_D_meV": 100}, {"atom": "C#1", "neighbours_Å": {"H#2": 1.092, "N#3": 1.479, "N#4": 1.544, "N#5": 1.546}, "principal_axes": [{"axis": "-0.26 -0.96 0.00", "force_constant_eV/Å²": 53.4, "own_wavenumber_cm⁻¹": 1100, "quartiles_cm⁻¹": [550, 730, 1020]}, {"axis": "-0.96 0.26 0.01", "force_constant_eV/Å²": 33.9, "own_wavenumber_cm⁻¹": 877, "quartiles_cm⁻¹": [730, 870, 1050]}, {"axis": "0.01 0.00 1.00", "force_constant_eV/Å²": 22.6, "own_wavenumber_cm⁻¹": 716, "quartiles_cm⁻¹": [540, 700, 720]}]}], "bonds_by_method_Å": {"C#1–H#2": {"r²SCAN": 1.092, "HSE06": 1.091, "PBEsol": 1.107, "RPBE": 1.097, "r²SCAN with harder PAW files at 950 eV": 1.09}}, "host_crystal": {"primitive_cell_Å": ["0.0000 0.0000 -2.9061", "3.8027 -6.5865 0.0000", "-7.6055 0.0000 0.0000"], "supercell_matrices": {"84 sites": [[2, 1, 0], [2, -1, -1], [-2, 0, -1]]}}, "run_times": ["r²SCAN relaxation, force constants and local modes, in VASP, in the small cell (85 atoms): 3,503 s on 16 vCPUs (Intel Xeon).", "HSE06 relaxation and displacements, in VASP, in the small cell (85 atoms): 1,491 s on 16 vCPUs (AMD EPYC).", "PBEsol relaxation and displacements, in VASP, in the small cell (85 atoms): 278 s on 16 vCPUs (AMD EPYC).", "RPBE relaxation and displacements, in VASP, in the small cell (85 atoms): 415 s on 16 vCPUs (AMD EPYC).", "r²SCAN relaxation and displacements, in VASP, in the small cell, with harder PAW files at 950 eV, begun again by direct minimisation as density mixing had failed (85 atoms): 11,460 s on 16 vCPUs (Intel Xeon).", "r²SCAN single point at another spin, in VASP, in the small cell (85 atoms): 179 s on 16 vCPUs (AMD EPYC)."]}